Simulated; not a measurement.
{"film": "amorphous In–Hf–Zn oxide (In:Hf:Zn = 3:1:2)", "defect": "an oxygen vacancy", "series": "Oxygen vacancies in amorphous In–Hf–Zn oxide (In:Hf:Zn = 3:1:2), from site to site", "method": "Plane-wave PAW DFT in our DFT code, at the one k-point (¼, ¼, ¼) and at the film's own fixed lattice. r²SCAN found the structures, with the middle of a smooth cutoff at 330 eV in the searches and then at 540 eV. HSE06, DD-PBE0 and HISS are single points at those structures, at 510 eV. DD-PBE0 has 1/ε∞ = 0.251 of exact exchange, by the film's calculated ε∞, and HISS is a double range-separated hybrid. An even number of electrons was relaxed without spin, and then tested for a lower magnetic state in r²SCAN, but in the hybrids only at saddles with a narrow gap. \"HSE06, relaxed\" is no single point, but has each structure converged again in HSE06. At each charge DFT relaxed starting structures about the site, and for a full shell that stayed there a learned potential proposed more. The lowest form at the site was taken, which needn't be the lowest in the cell. Where hops were searched, it then settled, step by step, into any lower minimum that it reaches with its electrons kept, either over less than 0.2 eV or, if that minimum is no hop away, by a way no higher than its lowest hop. Values are for the settled form unless they say otherwise. A vacancy lies at that O site of the perfect film which is left over when all O are matched to those by the least movement, so it can move while trapped electrons stay on some of the same metals. An ionised one often settles at another site, and its main level then includes that move. Annealing, which wasn't done, would let an ionised one find lower sites and the glass close up further about it, and so raise its levels. Where no other start held two electrons, some moved metals or an O by 1 to 3 Å to make room for them, and how fast such a form arises is unknown. A hop moves an O or H by over 1.5 Å to another site, or changes what an H is bonded to. It keeps any trapped electrons at every minimum and saddle on its way, and in r²SCAN has a barrier back of at least 0.15 eV. Its barrier is r²SCAN's highest saddle over the start, with no zero-point energy or correction for images. Where it has several, those within 0.1 eV of that one were tested too, and some lower ones, as where its prefactor is large. Its rate adds the waiting time over any of them that lengthens the wait by a quarter or more in some method. An untested one may still be the slowest. A rate is along that one way, and counts no time in any minimum but the start. A hop's end may fall further. A single hop may be undone, so these aren't the activation energies of diffusion. Climbing-image nudged elastic bands (NEBs) ran towards the likeliest neighbouring minima. A saddle was sought at each hump, and any that converged was relaxed down both sides, until saddles, or NEBs with no hump, joined the two ends, or a few rounds had run. The lowest hops found are given, with each sort of end in turn. Rates are from harmonic transition-state theory with quantum modes and no thermal expansion, times Skodje and Truhlar's tunnelling factor for a parabolic barrier. A prefactor is one saddle's rate divided by exp(−barrier/kT), so it includes the zero-point energy, which the barrier leaves out. Every method's rate has r²SCAN's prefactor, in which any other mode within 15 cm⁻¹ of zero counts as 15. The modes are the whole cell's, at the lower cutoff. Structures and charges are r²SCAN's. A metal counts as bonded to O and to H within 2.65 and 2.45 Å for In, 2.75 and 2.45 Å for Hf and 2.5 and 2.25 Å for Zn. A bond to O is broken or made if it passes that by 0.15 Å on both sides. Coordinates are in Å from the O, the vacant site, the H or the middle of two H.", "film's_making": "The film is modelled by 6 cubic and periodic cells of 145 atoms, with no surface and no hydrogen of their own. They're fully oxidised (In at +3, Hf at +4, Zn at +2), so no cation dopes them, and they have no carriers. A learned potential cooled each from a melt, at 30 K/ps from 1,900 to 700 K, at no pressure. Its cations began mixed at random, and cells so small can't show whether they would separate. 1 more of this film's cells was dropped for beginning to crystallise. r²SCAN relaxed the cells to zero pressure, though a cube keeps a shear stress, mostly of 1 to 2 GPa, and aged them: it put a vacancy (neutral, and +2) or a proton at each O, or a hydride beside each metal atom, relaxed, undid that and relaxed again, and kept forms that were over 0.04 eV lower with no O–O or metal–metal bond. A wider search can still find lower ones. A sputtered or ALD film isn't made so, and its structure may differ.", "known_errors": "A random sample of defects was repeated, across some tens of amorphous oxides of In or Sn with various other cations. At the same structures, 55 r²SCAN barriers differed in VASP by 0.04 eV (root mean square; 5% of their mean). Against the RPA at the same structures, 227 barriers differed by 14% of their mean in r²SCAN, 8% in HSE06, 7% in DD-PBE0 and 18% in HISS (root mean squares). On average r²SCAN's were 7% lower, and HISS's 7% higher. The following tests are of the same methods in amorphous In–Ga–Zn oxides, and not in this film. At 34 sites r²SCAN's search was repeated with twice the effort and another seed. Of their 50 lowest barriers, 37 stayed within 0.05 eV. The rest moved by a median of 24%, and three several-fold, mostly as the defect began in another form. At the full cutoff and with opposite finite differences, 12 hops' r²SCAN prefactors moved by 0.08 of a decade (root mean square; 20%), but the harmonic approximation itself wasn't tested. Converged again in cells eight times as large, in r²SCAN at the lower cutoff, 61 barriers moved by 0.10 eV (root mean square; 12% of their mean), and most where the defect rearranges the film widely. Nine more had saddles whose filled level lay over r²SCAN's conduction edge or within 0.3 eV of it, and at least four of those ionised. Even with their electrons kept at the defect, the nine fell by 25% on average (17% in HSE06 at those structures), and two by over 75%. ", "lab_check": "Nothing that this method gives for defects in this film has been checked against measurements. Against six measured amorphous oxides with Sn or Mg, HSE06's gaps were on average 31% too narrow, and HISS's and DD-PBE0's 12 and 15% off (root mean squares). What follows is of the same method in oxides of In, Ga and Zn alone. We found no measured barrier or rate that is known to be this defect's, so these values are unchecked. Models of films' anneals and transistors' drift that were built on like calculations have missed their tests against measurements.", "cell": {"atoms": "In30 Hf10 Zn20 O85", "side_Å": 12.27, "film's_density_g/cm³": 7.16}, "site": "cell 4, site 114 (In2Hf2), an O that was chosen at random, apart from its cell's others", "charges": [{"charge": "+2", "start": {"vacant_O_site_in_the_perfect_film,_which_isn't_the_chosen_one": {"its_metals_(and_how_many_O_each_has)": "Hf at 1.98 Å (6 O), Zn at 1.99 Å (5 O), Zn at 2.07 Å (4 O), In at 2.59 Å (7 O)", "Bader_charge_e": -1.32, "electron's_potential_energy_over_the_mean_at_O_eV": 0.37}}, "search": "22 relaxations at neighbouring places, 51 NEBs and 52 saddles", "hops": [{"hop": "the vacancy moves", "saddles_on_the_way": 2, "film's_change": {"furthest_move": "O by 2.45 Å", "move_over_0.5_Å": "11 O, 1 Zn and 1 In", "bonds_broken": "7 In–O and 6 Zn–O", "bonds_made": "4 In–O, 3 Hf–O and 5 Zn–O"}, "saddle": {"its_unstable_mode_moves_most": "O", "moving_O's_metals": "Hf at 2.07 Å (5 O), In at 2.18 Å (6 O), In at 2.26 Å (6 O)", "atoms_within_3.5_Å_of_the_moving_O_xyz": "O 0.00 0.00 0.00; Hf -0.19 2.06 -0.09; In 1.74 -0.38 -1.26; In -1.66 -0.69 1.37; O -1.66 1.58 1.28; O 0.53 -2.14 -1.48; O 1.62 1.88 -1.22; Zn -1.49 -1.65 -1.80; In 1.11 -2.65 0.62; O 2.67 -1.35 0.52; O -2.20 -2.11 -0.06; O 1.10 2.83 1.14; In 2.39 0.25 2.18; O -0.52 -2.93 1.77", "imaginary_wavenumber_cm⁻¹": 63}, "end": {"metals_about_the_emptied_site": "In3"}, "end_over_the_start_eV": {"r²SCAN": -0.03, "HSE06": -0.34, "DD-PBE0": -0.34, "HISS": -0.72, "HSE06, relaxed": -0.35}, "barrier_eV": {"r²SCAN": 0.49, "HSE06": 0.33, "DD-PBE0": 0.33, "HISS": 0.12, "HSE06, relaxed": 0.32}, "barrier's_range_across_methods": {"eV": 0.36, "percent_of_their_mean": 114}, "zero-point_change_eV": 0.09, "rates": {"100 °C": {"prefactor_THz": 0.01, "log10_of_the_rate_per_second": {"r²SCAN": 3.4, "HSE06": 5.6, "DD-PBE0": 5.6, "HISS": 8.3, "HSE06, relaxed": 5.6}, "range_in_decades": 4.9}, "250 °C": {"prefactor_THz": 0.014, "log10_of_the_rate_per_second": {"r²SCAN": 5.5, "HSE06": 7.0, "DD-PBE0": 7.0, "HISS": 9.0, "HSE06, relaxed": 7.0}, "range_in_decades": 3.5}, "400 °C": {"prefactor_THz": 0.017, "log10_of_the_rate_per_second": {"r²SCAN": 6.6, "HSE06": 7.8, "DD-PBE0": 7.8, "HISS": 9.3, "HSE06, relaxed": 7.8}, "range_in_decades": 2.7}}}, {"hop": "the vacancy moves", "saddles_on_the_way": 5, "film's_change": {"furthest_move": "O by 2.79 Å", "move_over_0.5_Å": "8 O, 4 Zn and 1 In", "bonds_broken": "6 In–O, 1 Hf–O and 7 Zn–O", "bonds_made": "3 In–O, 3 Hf–O and 5 Zn–O"}, "saddle": {"its_unstable_mode_moves_most": "O", "moving_O's_metals": "In at 2.06 Å (5 O), In at 2.13 Å (6 O), In at 2.27 Å (6 O)", "atoms_within_3.5_Å_of_the_moving_O_xyz": "O 0.00 0.00 0.00; In 0.97 1.45 1.09; In 1.55 -1.40 -0.43; In -2.07 0.16 0.91; O -0.15 -1.98 -1.79; O -1.31 2.20 0.80; O -2.38 -0.21 -1.24; O 2.56 -0.02 1.16; Hf -1.03 0.17 -2.74; O -2.05 -2.03 1.09; O 1.65 2.69 -0.43; Zn -0.31 -2.48 2.07; O 1.13 -3.02 0.86; O 2.99 -0.18 -1.47; O 0.97 0.30 -3.20; In -2.22 -2.43 -0.95", "imaginary_wavenumber_cm⁻¹": 70}, "end": {"metals_about_the_emptied_site": "In3Zn"}, "end_over_the_start_eV": {"r²SCAN": -0.6, "HSE06": -0.74, "DD-PBE0": -0.74, "HISS": -0.98}, "barrier_eV": {"r²SCAN": 0.58, "HSE06": 0.36, "DD-PBE0": 0.36, "HISS": 0.08, "HSE06, relaxed": 0.35}, "barrier's_range_across_methods": {"eV": 0.5, "percent_of_their_mean": 145}, "zero-point_change_eV": 0.13, "rates": {"100 °C": {"prefactor_THz": 0.0016, "log10_of_the_rate_per_second": {"r²SCAN": 1.4, "HSE06": 4.3, "DD-PBE0": 4.3, "HISS": 8.2, "HSE06, relaxed": 4.5}, "range_in_decades": 6.8}, "250 °C": {"prefactor_THz": 0.0027, "log10_of_the_rate_per_second": {"r²SCAN": 3.9, "HSE06": 6.0, "DD-PBE0": 6.0, "HSE06, relaxed": 6.1}, "range_in_decades": 2.2}, "400 °C": {"prefactor_THz": 0.0034, "log10_of_the_rate_per_second": {"r²SCAN": 5.2, "HSE06": 6.8, "DD-PBE0": 6.8, "HSE06, relaxed": 6.9}, "range_in_decades": 1.7}}, "notes": ["At the end, relaxing in HSE06 led to another structure, with a move of 0.5 Å, so that has no value.", "No rate is given where the highest saddle counted, with its zero-point energy, is under 2kT, or where it would pass kT/h, as the theory then fails."]}, {"hop": "the vacancy moves", "saddles_on_the_way": 2, "film's_change": {"furthest_move": "O by 1.53 Å", "move_over_0.5_Å": "5 O and 4 Zn", "bonds_broken": "4 In–O and 8 Zn–O", "bonds_made": "3 In–O, 3 Hf–O and 1 Zn–O"}, "saddle": {"its_unstable_mode_moves_most": "O", "moving_O's_metals": "Zn at 1.89 Å (4 O), Zn at 1.94 Å (4 O)", "atoms_within_3.5_Å_of_the_moving_O_xyz": "O 0.00 0.00 0.00; Zn 1.14 1.47 -0.31; Zn 0.81 -1.39 -1.08; Hf 0.67 0.30 2.67; In -1.69 0.20 -2.27; O 2.43 0.53 1.49; O -2.34 0.63 1.92; O -1.88 2.12 -1.30; O -0.34 -2.98 -0.91; O 2.68 -1.61 -0.48; O 2.65 0.99 -1.46; Zn -2.95 -0.86 0.96; O -2.97 -0.87 -1.03", "imaginary_wavenumber_cm⁻¹": 163}, "end": {"metals_about_the_emptied_site": "InZn3"}, "end_over_the_start_eV": {"r²SCAN": 0.46, "HSE06": 0.46, "DD-PBE0": 0.46, "HISS": 0.34, "HSE06, relaxed": 0.45}, "barrier_eV": {"r²SCAN": 0.82, "HSE06": 0.87, "DD-PBE0": 0.86, "HISS": 0.8, "HSE06, relaxed": 0.86}, "barrier's_range_across_methods": {"eV": 0.06, "percent_of_their_mean": 7}, "zero-point_change_eV": 0.03, "rates": {"100 °C": {"prefactor_THz": 1.8, "log10_of_the_rate_per_second": {"r²SCAN": 1.2, "HSE06": 0.6, "DD-PBE0": 0.7, "HISS": 1.4, "HSE06, relaxed": 0.7}, "range_in_decades": 0.8}, "250 °C": {"prefactor_THz": 2.1, "log10_of_the_rate_per_second": {"r²SCAN": 4.4, "HSE06": 4.0, "DD-PBE0": 4.1, "HISS": 4.6, "HSE06, relaxed": 4.1}, "range_in_decades": 0.6}, "400 °C": {"prefactor_THz": 2.2, "log10_of_the_rate_per_second": {"r²SCAN": 6.2, "HSE06": 5.9, "DD-PBE0": 5.9, "HISS": 6.3, "HSE06, relaxed": 5.9}, "range_in_decades": 0.5}}}]}, {"charge": "0", "start": {"vacant_O_site_in_the_perfect_film": {"its_metals_(and_how_many_O_each_has)": "Hf at 2.06 Å (7 O), Hf at 2.13 Å (6 O), In at 2.25 Å (6 O), In at 2.40 Å (6 O)", "Bader_charge_e": -1.35, "electron's_potential_energy_over_the_mean_at_O_eV": 0.17}, "trapped_electrons": {"of_the_highest_filled_level": "In with 4 O has 17% (and gains 0.62 e), In with 4 O has 17% (and gains 0.55 e)", "closest_of_those_metals": "In–In at 2.67 Å, against 3.45 in the perfect film"}}, "search": "15 relaxations at neighbouring places, 25 NEBs and 22 saddles", "ionising": "It can give electrons to the conduction band. In r²SCAN the lowest such way found has its top 0.83 eV over the start. That is only an upper bound, and has no rate, since the band lies well over its true edge at this k-point.", "hops": "None with a converged saddle and its electrons trapped all the way was found within about 3.5 eV, which doesn't show that there is none.", "notes": ["The search went on past any minimum in which its electrons stayed on the same two metals, or in the same lone pair of a Sn, Sb or Ge, and counted that as its own site."]}], "note_on_the_runs": "A run of rough relaxations has up to four, with the time of all and the steps of the longest.", "run_times": ["rough r²SCAN relaxations of a search, in our DFT code, 11 runs (144 atoms): 240 to 1,251 s each on 4 vCPUs (AMD EPYC, Intel Xeon).", "rough r²SCAN bands, with their saddles and descents, in our DFT code, 76 runs (144 atoms): 225 to 5,385 s each on 4 vCPUs (AMD EPYC, Intel Xeon).", "r²SCAN saddle search and single point, in our DFT code, 4 runs (144 atoms): 768 to 1,255 s each on 8 vCPUs (Intel Xeon).", "single points in HSE06, DD-PBE0, HISS, with the search for lower states, in our DFT code, 6 runs (144 atoms): 46 to 84 s each on one H100.", "HSE06 saddle search and single point, in our DFT code, 3 runs (144 atoms): 30 to 34 s each on one H100.", "r²SCAN relaxation and single point, in our DFT code, 3 runs (144 atoms): 649 to 758 s each on 8 vCPUs (Intel Xeon).", "HSE06 relaxation and single point, in our DFT code, 3 runs (144 atoms): 21 to 27 s each on one H100.", "the whole cell's rough r²SCAN force constants, by finite differences, in our DFT code, 9 runs (144 atoms): 144 to 169 s each on one H100.", "single points in r²SCAN, HSE06, DD-PBE0, HISS, with the search for lower states, in our DFT code, 7 runs (144 atoms): 45 to 61 s each on one H100."]}